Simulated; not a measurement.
{"formula": "Sc2GeN", "space_group": "R-3m", "property": "phonon-limited electrical resistivity", "method": {"name": "An attempt at harmonic phonons and their coupling to the electrons by linear response in r²SCAN, without spin–orbit coupling", "program": "dft", "known_error": "In our tests, several metals that have been made had an imaginary phonon in PBEsol, and of the 48 that didn't, three had one in r²SCAN."}, "structure": {"cell": {"a": 3.245, "c": 20.168}, "sites": [["Sc", "6c", 0, 0, 0.2271], ["Ge", "3a", 0, 0, 0], ["N", "3b", 0, 0, 0.5]], "relaxed_in": "r²SCAN", "starting_structure": "a guess, made by putting other elements into a known structure and scaling its cell"}, "values": {"resistivity_300K_microohm_cm": null}, "ground_state": {"method": "r²SCAN", "program": "dft", "energy_above_hull_meV_per_atom": 115, "magnetic_order": "none"}, "notes_on_the_results": {"notes": ["No value is given. In r²SCAN it has an imaginary harmonic phonon, of 2.0i meV at q = (0.4, 0, 1) in the reciprocal axes of the cell that is given, which is small enough to be an error of the meshes or the functional. In that phonon, Ge has 73% of the atoms' mean square displacement and Sc 24%. That displacement is 72% in the plane of a and b and 28% along c. Of the mean square motion between Ge and its nearest neighbours (Sc), 3% is along the bonds and the rest across them. There were 2 runs, in which the phonons' mesh, the k-points and the Fermi surface's mesh stood for supercells of the following widths. At 12, 35 and 92 Å, a calculated phonon was imaginary, at 2.5i meV. At 12, 46 and 92 Å, a calculated phonon was imaginary, at 2.0i meV."]}, "run_times": {"this_property": ["r²SCAN single point (4 atoms, 196 k-points): 5 s on 4 vCPUs (AMD EPYC).", "r²SCAN relaxation (4 atoms, 722 k-points, 4 steps): 9 s on 4 vCPUs (AMD EPYC).", "r²SCAN relaxation (4 atoms, 3,200 k-points, 3 steps): 8 s on 16 vCPUs (Intel Xeon).", "r²SCAN DFPT electron–phonon coupling with its ground state, Boltzmann resistivity and Eliashberg equations, completed despite an imaginary phonon (4 atoms, 675 k-points, 25-point q-mesh, 12,800-point fine k- and q-mesh): 21 min on 16 vCPUs (AMD EPYC).", "r²SCAN DFPT electron–phonon coupling with its ground state, Boltzmann resistivity and Eliashberg equations, completed despite an imaginary phonon (4 atoms, 1,600 k-points, 25-point q-mesh, 12,800-point fine k- and q-mesh): 15 min on 60 vCPUs (Intel Xeon).", "Together these used 20 vCPU-hours."]}}